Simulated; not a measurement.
{"formula": "Ba2Ge5N8", "space_group": "Pmn2_1", "property": "orbital make-up of the electronic states", "method": {"name": "r²SCAN, with Löwdin's projections of the states", "program": "our DFT code", "known_error": "In our tests on 61 crystals, our DFT code and VASP agreed within 0.05 eV on a centre and 1 point on a share nine times in ten, but another choice of orbitals often changes a share by 10 to 60% of itself, and typically moves a centre by 0.1 eV, or by 0.3 for an early metal's d and 0.7 for a metal's p."}, "notes": ["Our DFT code projects the states on free atoms' orbitals, made orthogonal by Löwdin's method, and our own script averages over energy, so counts and shares are approximate.", "A shell's centre is the mean energy of the middle 80% of its filled states, over all its element's atoms, and its marks are the means around their 10% and 90% points. Its count includes its share of the bonds, so a formally empty shell has one too.", "What a shell has below the lowest energy that is counted, as in the 2s bands of N, O and F, is left out, so its count can be short.", "Energies are from the valence-band top, and states are counted down to −12 eV, or −17 for Ba 5p and Ge 4s. A shell may have gaps between its marks, so its centre is a mean and needn't be a level. Weight in a distant band can pull a mark far out, and the centre too.", "The shares of the highest filled and the lowest empty state are means over any states that are degenerate with them. Those within 0.3 eV can differ, since a flatter band nearby can outweigh that state.", "The empty d shell of Ba is projected on for the shares, and not for the counts.", "The d shell of Ba is wide enough to take in part of the neighbours' states, so its weight in the filled states can be too high.", "These states are calculated without spin–orbit coupling, which would split Ba 5p.", "The remaining notes are on the crystal's structure and ground state.", "The gap in r²SCAN is typically 20 to 30% too narrow, by our tests."], "caution": "Some of these results are doubtful; see the notes after them.", "values": {"filled_shells": {"Ba 5p": {"electrons_per_atom": 5.9, "centre_eV": -11.81, "lower_mark_eV": -12.6, "upper_mark_eV": -11.1}, "Ge 4s": {"electrons_per_atom": 0.8, "centre_eV": -10.24, "lower_mark_eV": -16.2, "upper_mark_eV": -5.4}, "Ge 4p": {"electrons_per_atom": 1.3, "centre_eV": -4.58, "lower_mark_eV": -7.6, "upper_mark_eV": -2.2}, "N 2p": {"electrons_per_atom": 4.4, "centre_eV": -2.86, "lower_mark_eV": -7.2, "upper_mark_eV": -0.6}}, "shares_within_0.3_eV_of_the_valence_band_top_percent": {"N 2p": 91, "Ba 5d": 4, "Ge 4p": 1, "the rest": 4}, "shares_within_0.3_eV_of_the_conduction_band_bottom_percent": {"Ge 4s": 28, "N 2p": 10, "Ge 4p": 6, "Ba 5d": 3, "the rest": 53}, "shares_of_the_highest_filled_state_percent": {"N 2p": 92, "Ba 5d": 4, "Ge 4p": 1, "the rest": 3}, "shares_of_the_lowest_empty_state_percent": {"Ge 4s": 28, "N 2p": 6, "Ge 4p": 6, "Ba 5d": 2, "the rest": 58}}, "structure": {"cell": {"a": 6.069, "b": 7.225, "c": 9.898}, "sites": [["Ba", "2a", 0, 0.1204, 0], ["Ba", "2a", 0, 0.1376, 0.3655], ["Ge", "2a", 0, 0.5821, 0.907], ["Ge", "2a", 0, 0.6001, 0.4687], ["Ge", "2a", 0, 0.9463, 0.6901], ["Ge", "4b", 0.2472, 0.6671, 0.1862], ["N", "2a", 0, 0.4135, 0.5964], ["N", "2a", 0, 0.5679, 0.0975], ["N", "2a", 0, 0.8162, 0.8509], ["N", "2a", 0, 0.8343, 0.5243], ["N", "4b", 0.2464, 0.9156, 0.1975], ["N", "4b", 0.2479, 0.5538, 0.358]], "relaxed_in": "r²SCAN", "starting_structure": "a guess, made by putting other elements into another crystal's structure, and relaxing or resizing it with learned potentials"}, "ground_state": {"method": "r²SCAN", "program": "our DFT code", "energy_above_hull_meV_per_atom": 0, "magnetic_order": "none"}, "notes_on_the_results": {"notes": ["The highest energy at which Ba 5p holds most of the states is −11.50 eV, and the next band begins 1.75 eV above that.", "The rest of the states lies in shells that aren't named, such as most elements' outer s, or in no orbital, as between the atoms. At the conduction-band bottom it is so large that the named shells are a poor description. Most metals' empty p shells aren't projected on, so their neighbours' counts and shares take in part of that weight."]}, "run_times": {"this_property": ["Our DFT code, r²SCAN single point with density of states, 2 runs (30 atoms, 48 k-points, 432-point k-mesh for the density of states): 2.2 to 2.3 min each on 16 vCPUs (AMD EPYC).", "Of these, the runs added for the analysis of the shells (methods run: r²SCAN) used 35 vCPU-minutes.", "Of these, the runs added for the analysis of the band edges (methods run: r²SCAN) used 36 vCPU-minutes.", "A calculation may also rest on runs that weren't added for it."]}}